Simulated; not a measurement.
{"material": "Fm-3m LaN(100) on I4/mmm Ba₂ZrS₄(001)", "family": "junctions of semiconductors and insulators", "design": {"substrate": "Ba2ZrS4", "film": "LaN", "fit": 1}, "method": "One abrupt interface between two stoichiometric slabs in vacuum, at 0 K, with the film strained to the substrate. Each crystal was relaxed beforehand in r²SCAN+rVV10 in VASP. The learned potential PET-MAD ranked its faces and endings, and with D3 chose the arrangement, and but for a ferromagnet set the film's thinning and inner displacements and each slab's far face, which DFT holds as they are. r²SCAN+rVV10 in our DFT code (PAW, 480 eV, dipole correction) relaxed up to 6 Å on each side of the interface, and the same atoms of each slab alone, for up to three pairs of endings. The values are those of the pair with the highest work of separation less what its two cuts cost in the potential. Band edges are those of the unstrained bulk crystals in HSE06, plus any spin–orbit shift from r²SCAN in VASP, lined up by the atoms' potentials in each slab's middle, and followed to the interface along any field there.", "check_against_measurements": {"summary": "The valence offsets were compared with published measurements on 103 pairs, whatever face was measured, and the conduction offsets on 40, many of them derived from measured gaps. They were 0.91 and 0.93 eV off (root mean square). Half of the valence offsets were within 0.38 eV, but 19 missed by over 1 eV, and the worst by 3.9 eV. Sorted afterwards, those with a face that is said to be made neutral by a partly filled plane, or with a warning of a field, did no better than predicting no change, and those with a gap of over 6 eV were about 1.2 eV off. The work and the dipole are unchecked. About a fifth of the library was added after this comparison: most of its magnets, ordered alloys and semimetals, every crystal of over 24 atoms, and those with Pr, Nd or a noble gas.", "properties": {"valence offset": {"bar": "missed, with a mean error in a change of 0.92 eV, against a bar of 0.35 and 1.76 for predicting no change", "least_change_taken_as_resolved": "0.95 eV"}, "conduction offset": {"bar": "missed, with a mean error in a change of 0.70 eV, against a bar of 0.35 and 1.42 for predicting no change", "least_change_taken_as_resolved": "0.95 eV"}}}, "known_limit": "Our DFT code often warns that a k-mesh, which is shifted off Γ, lacks the crystal's symmetry. For 107 bulk crystals with that warning, the HSE06 gaps were within 0.1 eV of VASP's. Its effect on the slabs is untested.", "warnings": ["Nothing tests whether the two crystals would react, or whether this interface could be grown. Other faces, endings or oxygen contents can give very different values."], "caution": "Some of these results are doubtful; see the notes after them.", "substrate": {"formula": "Ba2ZrS4", "space_group": "I4/mmm", "lattice_lengths_A": [4.958, 4.958, 15.764], "face": "(001)", "cells_in_the_ending": 1, "outer_planes_before_relaxing": "S, Ba at 0.3 Å, ZrS₂ at 2.6 Å", "hse06_gap_eV": 1.36, "spin_orbit_coupling_included": true, "bare_ionisation_energy_eV": 4.93, "bare_electron_affinity_eV": 3.57}, "film": {"formula": "LaN", "space_group": "Fm-3m", "lattice_lengths_A": [5.29, 5.29, 5.29], "face": "(100)", "cells_in_the_ending": 1, "outer_planes_before_relaxing": "LaN, LaN at 2.6 Å", "hse06_gap_eV": 0.64, "spin_orbit_coupling_included": true, "bare_ionisation_energy_eV": 3.59, "bare_electron_affinity_eV": 2.94}, "fit": "8 cells of LaN(100) on 5 of Ba₂ZrS₄(001), with [010] along [2-10], in 122.9 Å² and 249 atoms; the film is strained by +4.8% and +4.8% in the plane and −2.5% along its normal", "values": {"valence_offset_eV": 1.05, "conduction_offset_eV": 0.33, "work_of_separation_J_per_m2": 0.66, "shortest_distance_across_A": 2.94, "interface_dipole_eV": -0.3, "alignment": "staggered (type II), with the lower conduction edge in Ba₂ZrS₄ and the higher valence edge in LaN"}, "standard_errors": {"valence_offset_eV": 0.2, "conduction_offset_eV": 0.2}, "definitions": {"valence_offset_eV": "The film's valence edge less the substrate's.", "conduction_offset_eV": "The film's conduction edge less the substrate's.", "work_of_separation_J_per_m2": "The energy to part the interface into two relaxed slabs, with the film still strained.", "shortest_distance_across_A": "The shortest distance between an atom of the substrate and one of the film.", "interface_dipole_eV": "How far joining raises the film's levels against the substrate's, from where a common vacuum level puts them.", "standard_errors": "Rough allowances for tied endings, a field in a slab or charge in r²SCAN's bands. They aren't statistical, and leave out the method's own error."}, "search": ["the learned potential PET-MAD, with D3's dispersion, relaxed 32 placings, and has a work of separation of 0.79 J/m² for this one", "Ba₂ZrS₄ ends, before relaxing and in one cell of its face, in S, Ba at 0.3 Å, ZrS₂ at 2.6 Å", "LaN ends, before relaxing and in one cell of its face, in LaN, LaN at 2.6 Å"], "other_endings": [], "bonding": "shortest distance across 2.94 Å (La–S, the film's atom first); contacts within 1.17 times their covalent radii and 0.7 Å of both atoms' shortest: La–S 4.9 per nm² at 2.94–3.35 Å, N–Ba 1.6 per nm² at 3.01–3.02 Å, La–Ba 3.3 per nm² at 3.57–3.72 Å", "structure": {"cell_A": [[4.958, 9.917, 0.0], [-9.917, 4.958, 0.0], [0.0, 0.0, 57.6]], "symbols": "S Ba Zr S S Ba S S Ba Zr S S Ba S S Ba Zr S S Ba S S Ba Zr S S Ba S S Ba Zr S S Ba S S Ba Zr S S Ba S S Ba Zr S S Ba S S Ba Zr S S Ba S S Ba Zr S S Ba S S Ba Zr S S Ba S S Ba Zr S S Ba S S Ba Zr S S Ba S S Ba Zr S S Ba S S Ba Zr S S Ba S S Ba Zr S S Ba S La N La N La N La N La N La N La N La N La N La N La N La N La N La N La N La N La N La N La N La N La N La N La N La N La N La N La N La N La N La N La N La N La N La N La N La N La N La N La N La N La N La N La N La N La N La N La N La N La N La N La N La N La N La N La N La N La N La N La N La N La N La N La N La N La N La N La N La N La N La N La N La N", "substrate_atoms": 105, "positions_from_the_learned_potential_A": [[-0.01, 9.91, 6.84], [-2.47, 7.44, 7.27], [0.0, 9.91, 9.37], [-2.48, 9.91, 9.41], [0.01, 7.44, 9.41], [-2.48, 7.44, 11.65], [-4.96, 4.96, 11.99], [-2.48, 7.44, 14.71], [-4.96, 4.96, 15.06], [-2.48, 7.44, 17.29], [-0.0, 7.44, 17.29], [-2.48, 9.92, 17.29], [-0.0, 9.92, 19.53], [-2.48, 7.44, 19.87], [-0.0, 9.92, 22.59], [-2.48, 7.44, 22.94], [-4.96, 4.96, 25.13], [-2.49, 4.87, 25.16], [-4.92, 7.44, 25.24], [-2.52, 7.09, 27.31], [-4.96, 4.96, 27.84], [-4.96, 4.95, 6.84], [-2.47, 12.39, 7.27], [-4.96, 4.96, 9.37], [-7.44, 4.96, 9.41], [-4.95, 2.48, 9.41], [-2.48, 12.4, 11.65], [-4.96, 9.92, 11.99], [-2.48, 12.4, 14.71], [-4.96, 9.92, 15.06], [-2.48, 12.4, 17.29], [-0.0, 12.4, 17.29], [-7.44, 4.96, 17.29], [-4.96, 4.96, 19.53], [-2.48, 12.4, 19.87], [-4.96, 4.96, 22.59], [-2.48, 12.4, 22.94], [-4.95, 9.92, 25.23], [-2.48, 9.92, 25.5], [-4.88, 12.4, 25.17], [-2.44, 12.76, 27.32], [-5.34, 10.01, 27.8], [-4.96, 9.91, 6.84], [-7.43, 7.44, 7.27], [-4.96, 9.91, 9.37], [-7.44, 9.91, 9.41], [-4.95, 7.44, 9.41], [-7.44, 7.44, 11.65], [-9.92, 4.96, 11.99], [-7.44, 7.44, 14.71], [-9.92, 4.96, 15.06], [-7.44, 7.44, 17.29], [-4.96, 7.44, 17.29], [2.48, 4.96, 17.29], [-4.96, 9.92, 19.53], [-7.44, 7.44, 19.87], [-4.96, 9.92, 22.59], [-7.44, 7.44, 22.94], [-0.01, 0.0, 25.08], [-7.43, 5.04, 25.16], [0.0, 2.48, 25.13], [-7.57, 7.63, 27.35], [-0.03, 0.04, 27.7], [4.95, 9.91, 6.84], [2.49, 7.44, 7.27], [-4.96, 14.87, 9.37], [2.48, 9.91, 9.41], [-4.95, 12.39, 9.41], [2.48, 7.44, 11.65], [0.0, 4.96, 11.99], [2.48, 7.44, 14.71], [0.0, 4.96, 15.06], [2.48, 7.44, 17.29], [-4.96, 12.4, 17.29], [2.48, 9.92, 17.29], [4.96, 9.92, 19.53], [2.48, 7.44, 19.87], [4.96, 9.92, 22.59], [2.48, 7.44, 22.94], [0.01, 4.95, 25.08], [2.47, 4.98, 25.06], [-0.07, 7.43, 25.17], [2.5, 7.44, 27.17], [0.02, 4.92, 27.71], [-0.01, 4.95, 6.84], [-2.47, 2.48, 7.27], [0.0, 4.96, 9.37], [-2.48, 4.96, 9.41], [0.01, 2.48, 9.41], [-2.48, 2.48, 11.65], [0.0, 9.92, 11.99], [-2.48, 2.48, 14.71], [0.0, 9.92, 15.06], [-2.48, 2.48, 17.29], [-0.0, 2.48, 17.29], [-2.48, 4.96, 17.29], [-0.0, 4.96, 19.53], [-2.48, 2.48, 19.87], [-0.0, 4.96, 22.59], [-2.48, 2.48, 22.94], [-0.0, 9.91, 25.23], [2.49, 9.89, 25.06], [-0.03, 12.39, 25.24], [-2.35, 2.29, 27.35], [0.38, 9.83, 27.8], [-3.16, 11.88, 50.76], [-0.51, 10.17, 50.67], [-0.66, 10.56, 48.31], [-3.1, 11.76, 48.35], [-3.11, 11.76, 45.79], [-0.64, 10.52, 45.79], [-0.64, 10.52, 43.21], [-3.11, 11.76, 43.21], [-3.11, 11.76, 40.63], [-0.64, 10.52, 40.63], [-0.64, 10.52, 38.05], [-3.11, 11.76, 38.05], [-3.11, 11.76, 35.47], [-0.64, 10.52, 35.47], [-0.52, 10.46, 33.03], [-3.36, 11.73, 33.03], [-3.25, 11.58, 30.64], [-0.96, 10.79, 30.75], [-5.64, 6.92, 50.76], [-2.99, 5.21, 50.67], [-3.14, 5.6, 48.31], [-5.58, 6.81, 48.35], [-5.59, 6.8, 45.79], [-3.11, 5.56, 45.79], [-3.11, 5.56, 43.21], [-5.59, 6.8, 43.21], [-5.59, 6.8, 40.63], [-3.11, 5.56, 40.63], [-3.11, 5.56, 38.05], [-5.59, 6.8, 38.05], [-5.59, 6.8, 35.47], [-3.11, 5.56, 35.47], [-3.19, 5.54, 32.95], [-5.48, 6.69, 32.93], [-5.28, 6.98, 30.43], [-2.76, 5.97, 30.61], [-1.92, 8.16, 50.76], [0.73, 6.45, 50.67], [0.58, 6.84, 48.31], [-1.86, 8.05, 48.35], [-1.88, 8.04, 45.79], [0.6, 6.8, 45.79], [0.6, 6.8, 43.21], [-1.88, 8.04, 43.21], [-1.88, 8.04, 40.63], [0.6, 6.8, 40.63], [0.6, 6.8, 38.05], [-1.88, 8.04, 38.05], [-1.88, 8.04, 35.47], [0.6, 6.8, 35.47], [0.55, 6.68, 32.98], [-1.62, 8.09, 33.04], [-1.72, 8.2, 30.65], [0.91, 7.06, 30.64], [1.8, 9.4, 50.76], [-5.47, 12.65, 50.67], [-5.62, 13.04, 48.31], [1.86, 9.28, 48.35], [1.84, 9.28, 45.79], [-5.59, 13.0, 45.79], [-5.59, 13.0, 43.21], [1.84, 9.28, 43.21], [1.84, 9.28, 40.63], [-5.59, 13.0, 40.63], [-5.59, 13.0, 38.05], [1.84, 9.28, 38.05], [1.84, 9.28, 35.47], [-5.59, 13.0, 35.47], [-5.55, 13.1, 32.97], [1.91, 9.48, 32.94], [1.96, 9.18, 30.47], [-5.92, 12.76, 30.62], [-4.4, 3.2, 50.76], [-1.75, 1.49, 50.67], [-1.9, 1.88, 48.31], [-4.34, 3.09, 48.35], [-4.35, 3.08, 45.79], [-1.88, 1.84, 45.79], [-1.88, 1.84, 43.21], [-4.35, 3.08, 43.21], [-4.35, 3.08, 40.63], [-1.88, 1.84, 40.63], [-1.88, 1.84, 38.05], [-4.35, 3.08, 38.05], [-4.35, 3.08, 35.47], [-1.88, 1.84, 35.47], [-1.84, 1.85, 32.86], [-4.47, 3.22, 32.93], [-4.66, 2.9, 30.43], [-2.24, 2.3, 30.43], [-0.68, 4.44, 50.76], [-7.95, 7.69, 50.67], [-8.1, 8.08, 48.31], [-0.62, 4.33, 48.35], [-0.64, 4.32, 45.79], [-8.07, 8.04, 45.79], [-8.07, 8.04, 43.21], [-0.64, 4.32, 43.21], [-0.64, 4.32, 40.63], [-8.07, 8.04, 40.63], [-8.07, 8.04, 38.05], [-0.64, 4.32, 38.05], [-0.64, 4.32, 35.47], [-8.07, 8.04, 35.47], [-8.09, 8.02, 32.85], [-0.54, 4.3, 32.9], [-0.96, 4.4, 30.41], [-7.7, 7.58, 30.42], [-6.88, 10.64, 50.76], [-4.23, 8.93, 50.67], [-4.38, 9.32, 48.31], [-6.82, 10.52, 48.35], [-6.83, 10.52, 45.79], [-4.35, 9.28, 45.79], [-4.35, 9.28, 43.21], [-6.83, 10.52, 43.21], [-6.83, 10.52, 40.63], [-4.35, 9.28, 40.63], [-4.35, 9.28, 38.05], [-6.83, 10.52, 38.05], [-6.83, 10.52, 35.47], [-4.35, 9.28, 35.47], [-4.47, 9.33, 33.03], [-6.89, 10.34, 32.93], [-6.98, 10.64, 30.47], [-4.01, 9.01, 30.75], [-9.35, 5.68, 50.76], [-6.71, 3.97, 50.67], [-6.86, 4.36, 48.31], [-9.3, 5.57, 48.35], [-9.31, 5.56, 45.79], [-6.83, 4.32, 45.79], [-6.83, 4.32, 43.21], [-9.31, 5.56, 43.21], [-9.31, 5.56, 40.63], [-6.83, 4.32, 40.63], [-6.83, 4.32, 38.05], [-9.31, 5.56, 38.05], [-9.31, 5.56, 35.47], [-6.83, 4.32, 35.47], [-6.78, 4.32, 32.94], [-9.39, 5.59, 32.9], [-8.98, 5.48, 30.4], [-7.19, 3.9, 30.58]], "relaxed_positions_A": [[-0.01, 9.91, 6.84], [-2.47, 7.44, 7.27], [0.0, 9.91, 9.37], [-2.48, 9.91, 9.41], [0.01, 7.44, 9.41], [-2.48, 7.44, 11.65], [-4.96, 4.96, 11.99], [-2.48, 7.44, 14.71], [-4.96, 4.96, 15.06], [-2.48, 7.44, 17.29], [0.0, 7.44, 17.29], [-2.48, 9.92, 17.29], [0.0, 9.92, 19.53], [-2.48, 7.44, 19.87], [0.0, 9.92, 22.59], [-2.48, 7.44, 22.94], [-4.96, 4.96, 25.15], [-2.48, 4.89, 25.16], [-4.93, 7.44, 25.24], [-2.53, 7.09, 27.36], [-4.96, 4.95, 27.81], [-4.96, 4.95, 6.84], [-2.47, 12.39, 7.27], [-4.96, 4.96, 9.37], [-7.44, 4.96, 9.41], [-4.95, 2.48, 9.41], [-2.48, 12.4, 11.65], [-4.96, 9.92, 11.99], [-2.48, 12.4, 14.71], [-4.96, 9.92, 15.06], [-2.48, 12.4, 17.29], [0.0, 12.4, 17.29], [-7.44, 4.96, 17.29], [-4.96, 4.96, 19.53], [-2.48, 12.4, 19.87], [-4.96, 4.96, 22.59], [-2.48, 12.4, 22.94], [-4.95, 9.92, 25.26], [-2.48, 9.92, 25.46], [-4.89, 12.4, 25.18], [-2.43, 12.74, 27.36], [-5.3, 9.99, 27.8], [-4.96, 9.91, 6.84], [-7.43, 7.44, 7.27], [-4.96, 9.91, 9.37], [-7.44, 9.91, 9.41], [-4.95, 7.44, 9.41], [-7.44, 7.44, 11.65], [-9.92, 4.96, 11.99], [-7.44, 7.44, 14.71], [-9.92, 4.96, 15.06], [-7.44, 7.44, 17.29], [-4.96, 7.44, 17.29], [2.48, 4.96, 17.29], [-4.96, 9.92, 19.53], [-7.44, 7.44, 19.87], [-4.96, 9.92, 22.59], [-7.44, 7.44, 22.94], [-0.02, 0.0, 25.1], [-7.44, 5.03, 25.16], [-0.0, 2.48, 25.13], [-7.58, 7.61, 27.42], [-0.04, 0.03, 27.69], [4.95, 9.91, 6.84], [2.49, 7.44, 7.27], [-4.96, 14.87, 9.37], [2.48, 9.91, 9.41], [-4.95, 12.39, 9.41], [2.48, 7.44, 11.65], [0.0, 4.96, 11.99], [2.48, 7.44, 14.71], [0.0, 4.96, 15.06], [2.48, 7.44, 17.29], [-4.96, 12.4, 17.29], [2.48, 9.92, 17.29], [4.96, 9.92, 19.53], [2.48, 7.44, 19.87], [4.96, 9.92, 22.59], [2.48, 7.44, 22.94], [0.02, 4.95, 25.1], [2.48, 4.98, 25.08], [-0.07, 7.43, 25.18], [2.49, 7.44, 27.25], [0.03, 4.92, 27.7], [-0.01, 4.95, 6.84], [-2.47, 2.48, 7.27], [0.0, 4.96, 9.37], [-2.48, 4.96, 9.41], [0.01, 2.48, 9.41], [-2.48, 2.48, 11.65], [0.0, 9.92, 11.99], [-2.48, 2.48, 14.71], [0.0, 9.92, 15.06], [-2.48, 2.48, 17.29], [0.0, 2.48, 17.29], [-2.48, 4.96, 17.29], [0.0, 4.96, 19.53], [-2.48, 2.48, 19.87], [0.0, 4.96, 22.59], [-2.48, 2.48, 22.94], [-0.01, 9.91, 25.26], [2.48, 9.89, 25.07], [-0.03, 12.4, 25.23], [-2.35, 2.3, 27.41], [0.34, 9.85, 27.79], [-3.15, 11.88, 50.83], [-0.5, 10.17, 50.74], [-0.66, 10.56, 48.37], [-3.1, 11.77, 48.42], [-3.11, 11.76, 45.86], [-0.63, 10.52, 45.86], [-0.63, 10.52, 43.28], [-3.11, 11.76, 43.28], [-3.11, 11.76, 40.7], [-0.63, 10.52, 40.7], [-0.63, 10.52, 38.12], [-3.11, 11.76, 38.12], [-3.11, 11.76, 35.54], [-0.63, 10.52, 35.54], [-0.55, 10.48, 33.06], [-3.34, 11.7, 33.05], [-3.22, 11.61, 30.66], [-0.96, 10.83, 30.78], [-5.63, 6.92, 50.83], [-2.98, 5.21, 50.74], [-3.14, 5.6, 48.37], [-5.58, 6.81, 48.42], [-5.59, 6.8, 45.86], [-3.11, 5.56, 45.86], [-3.11, 5.56, 43.28], [-5.59, 6.8, 43.28], [-5.59, 6.8, 40.7], [-3.11, 5.56, 40.7], [-3.11, 5.56, 38.12], [-5.59, 6.8, 38.12], [-5.59, 6.8, 35.54], [-3.11, 5.56, 35.54], [-3.19, 5.53, 32.98], [-5.45, 6.67, 32.96], [-5.29, 6.98, 30.45], [-2.74, 5.96, 30.6], [-1.91, 8.16, 50.83], [0.74, 6.45, 50.74], [0.58, 6.84, 48.37], [-1.86, 8.05, 48.42], [-1.87, 8.04, 45.86], [0.61, 6.8, 45.86], [0.61, 6.8, 43.28], [-1.87, 8.04, 43.28], [-1.87, 8.04, 40.7], [0.61, 6.8, 40.7], [0.61, 6.8, 38.12], [-1.87, 8.04, 38.12], [-1.87, 8.04, 35.54], [0.61, 6.8, 35.54], [0.54, 6.71, 33.0], [-1.65, 8.11, 33.06], [-1.75, 8.19, 30.66], [0.96, 7.03, 30.66], [1.81, 9.4, 50.83], [-5.46, 12.65, 50.74], [-5.62, 13.04, 48.37], [1.86, 9.29, 48.42], [1.85, 9.28, 45.86], [-5.59, 13.0, 45.86], [-5.59, 13.0, 43.28], [1.85, 9.28, 43.28], [1.85, 9.28, 40.7], [-5.59, 13.0, 40.7], [-5.59, 13.0, 38.12], [1.85, 9.28, 38.12], [1.85, 9.28, 35.54], [-5.59, 13.0, 35.54], [-5.53, 13.08, 33.0], [1.91, 9.48, 32.96], [1.97, 9.17, 30.51], [-5.95, 12.78, 30.65], [-4.39, 3.2, 50.83], [-1.74, 1.49, 50.74], [-1.9, 1.88, 48.37], [-4.34, 3.09, 48.42], [-4.35, 3.08, 45.86], [-1.87, 1.84, 45.86], [-1.87, 1.84, 43.28], [-4.35, 3.08, 43.28], [-4.35, 3.08, 40.7], [-1.87, 1.84, 40.7], [-1.87, 1.84, 38.12], [-4.35, 3.08, 38.12], [-4.35, 3.08, 35.54], [-1.87, 1.84, 35.54], [-1.84, 1.81, 32.88], [-4.5, 3.23, 32.96], [-4.65, 2.91, 30.45], [-2.23, 2.32, 30.43], [-0.67, 4.44, 50.83], [-7.94, 7.69, 50.74], [-8.09, 8.08, 48.37], [-0.62, 4.33, 48.42], [-0.63, 4.32, 45.86], [-8.07, 8.04, 45.86], [-8.07, 8.04, 43.28], [-0.63, 4.32, 43.28], [-0.63, 4.32, 40.7], [-8.07, 8.04, 40.7], [-8.07, 8.04, 38.12], [-0.63, 4.32, 38.12], [-0.63, 4.32, 35.54], [-8.07, 8.04, 35.54], [-8.1, 8.07, 32.88], [-0.52, 4.3, 32.92], [-0.95, 4.39, 30.42], [-7.71, 7.57, 30.43], [-6.87, 10.64, 50.83], [-4.22, 8.93, 50.74], [-4.38, 9.32, 48.37], [-6.82, 10.53, 48.42], [-6.83, 10.52, 45.86], [-4.35, 9.28, 45.86], [-4.35, 9.28, 43.28], [-6.83, 10.52, 43.28], [-6.83, 10.52, 40.7], [-4.35, 9.28, 40.7], [-4.35, 9.28, 38.12], [-6.83, 10.52, 38.12], [-6.83, 10.52, 35.54], [-4.35, 9.28, 35.54], [-4.44, 9.32, 33.06], [-6.89, 10.34, 32.96], [-6.96, 10.65, 30.5], [-4.02, 8.97, 30.78], [-9.35, 5.68, 50.83], [-6.7, 3.97, 50.74], [-6.85, 4.36, 48.37], [-9.29, 5.57, 48.42], [-9.31, 5.56, 45.86], [-6.83, 4.32, 45.86], [-6.83, 4.32, 43.28], [-9.31, 5.56, 43.28], [-9.31, 5.56, 40.7], [-6.83, 4.32, 40.7], [-6.83, 4.32, 38.12], [-9.31, 5.56, 38.12], [-9.31, 5.56, 35.54], [-6.83, 4.32, 35.54], [-6.76, 4.35, 32.97], [-9.41, 5.58, 32.92], [-8.99, 5.5, 30.42], [-7.2, 3.93, 30.59]], "largest_force_eV_per_A": 0.019}, "notes_on_the_results": {"warnings": ["The slab of Ba₂ZrS₄ carries a field, by which its levels are put 0.19 eV lower at the interface than in its middle. The values are less sure for that.", "In r²SCAN's narrower gaps the two crystals' bands overlap, so charge that passes between them may make the offsets too small."]}, "run_times": ["structure search with the learned potential PET-MAD and D3 (249 atoms): 434 s on 16 vCPUs (AMD EPYC).", "r²SCAN+rVV10 potentials and edges of a bulk crystal in our DFT code, 2 runs (2 to 7 atoms): 3 to 7 s each on 16 vCPUs (AMD EPYC).", "HSE06 band edges of a bulk crystal in our DFT code, 2 runs (2 to 7 atoms): 4 to 10 s each on 16 vCPUs (AMD EPYC).", "r²SCAN+rVV10 relaxation of a slab in our DFT code, 3 runs (105 to 249 atoms): 43 to 3,378 s each on 16 vCPUs (AMD EPYC, Intel Xeon).", "r²SCAN+rVV10 single point of a slab in our DFT code, 3 runs (105 to 249 atoms): 32 to 1,257 s each on 16 vCPUs (AMD EPYC, Intel Xeon)."]}